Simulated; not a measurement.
{"formula": "BaYGe4N7", "space_group": "P6_3mc", "property": "effective masses", "method": {"name": "r²SCAN without spin–orbit coupling or phonons, as the bare bands' conductivity masses, averaged over each edge's carriers at 300 K", "program": "The DFT code and BoltzTraP2 26.3.1", "known_error": "In our tests against HSE06 with spin–orbit coupling, r²SCAN's mean masses were 8% off for the electrons of 12 semiconductors and 13% off for the holes of nine, which were mostly too light."}, "notes": ["A carrier's mass is the harmonic mean over directions.", "The distance to the next band is the least at one k-point, among the states within 0.1 eV of the edge.", "The remaining notes are on the crystal's structure and ground state.", "The gap in r²SCAN is typically 20 to 30% too narrow, by our tests."], "structure": {"cell": {"a": 6.288, "c": 10.272}, "sites": [["Ba", "2b", "1/3", "2/3", 0], ["Y", "2b", "1/3", "2/3", 0.3724], ["Ge", "2a", 0, 0, 0.448], ["Ge", "6c", 0.1734, 0.8266, 0.6828], ["N", "2a", 0, 0, 0.2563], ["N", "6c", 0.1581, 0.8419, 0.5053], ["N", "6c", 0.4933, 0.5067, 0.7398]], "relaxed_in": "r²SCAN", "starting_structure": "a guess, made by putting other elements into another crystal's structure, and relaxing or resizing it with learned potentials"}, "values": {"electron_mass_mₑ": 0.27, "electron_masses_by_direction_mₑ": {"in the ab plane": 0.25, "along c": 0.32}, "electron_density_of_states_mass_mₑ": 0.26, "effective_density_of_conduction_states_at_300_K_per_cm3": 3.4e+18, "conduction_bottom_at": "Γ", "distance_to_the_next_conduction_band_eV": 0.72, "hole_mass_mₑ": 2.2, "hole_masses_by_direction_mₑ": {"in the ab plane": 5.4, "along c": 1.0}, "hole_density_of_states_mass_mₑ": 5.8, "effective_density_of_valence_states_at_300_K_per_cm3": 3.5e+20, "valence_top_at": "Γ", "distance_to_the_next_valence_band_eV": 0.02}, "ground_state": {"method": "r²SCAN", "program": "dft", "energy_above_hull_meV_per_atom": 0, "magnetic_order": "none"}, "run_times": {"this_property": ["r²SCAN single point with band energies, 6 runs (26 atoms, 48 k-points): from 16 s (bands at 24 k-points) to 97 s (bands at 320 k-points) on 16 vCPUs (AMD EPYC), summing to 5.0 min.", "BoltzTraP2, band interpolation and Boltzmann transport (26 atoms, 9 bands, 433 irreducible k-points): 12 s on 4 vCPUs (Intel Xeon).", "Together these used 80 vCPU-minutes."]}}